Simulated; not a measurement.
{"series": "Selective deposition: HfCl₄ [hafnium tetrachloride] on a layer of SiMe₂(NMe₂)₂ [bis(dimethylamino)dimethylsilane] on each surface", "what_changes": "the surface", "about": "These values are gathered from the members' own records, and the series may have further members that aren't given here. A pair of members is compared in the methods that have both. The methods disagree on it if two put it in opposite orders, each by more than any stated margin, and it's otherwise too close to tell if one is within that margin. Signs are counted likewise. A percentage is null where the mean size is within the margin. Agreement between methods doesn't show that they're right.", "quantities": [{"quantity": "the whole precursor's adsorption energy on the full layer, in eV", "methods_and_checks": ["Plane-wave PAW DFT on slabs in the DFT code. Learned potentials proposed the structures, r²SCAN+rVV10 converged them, and any other method is a single point on those. Energies have no zero-point terms. Each member has the fastest of its searched reactions, by transition-state theory at 250 °C and 10 Pa, so the sort can change along the series. A product can fall back until its by-product leaves, or until a further step uses it up, which is assumed to take a second. An H atom that splits off an arriving molecule on a metal is assumed not to return. The layer is one packing in a small periodic cell, on an ideal slab, and a missing molecule repeats in every cell. A real layer has a range of gaps, and boundaries and dirt, and can spread aside to make room. A co-reactant can also change it, as by hydrolysing a silane's remaining ligands. So these numbers don't say whether a real film grows. No barrier in a layer has been checked against a measurement. Forty cases on layers were searched again, from another seed and with twice the effort. In r²SCAN+rVV10, 76 bound states moved by 0.06 eV on average (5% of the binding), and three were lower by 0.2 to 0.9 eV. 126 reactions' tops moved by 0.15 eV (13% of their mean distance from the gas's level): 12 were lower by 0.2 to 1.3 eV, and 14 higher by 0.2 to 1.0. So the fastest rate at 250 °C moved over a hundredfold on 17 of 75 faces. Both searches share their potentials and their rules for sites, and can miss the same path. These are calculated steps on ideal slabs, and no forecast of whether or where a film grows, even where the methods agree. A rule that we built on such steps called 22 of 50 published cases of selective deposition rightly (44%), where always saying “no selectivity” gets 25."], "members": [{"member": "Cu₂O(100) with 5.6 bridging OH per nm² (a model of copper's native oxide)", "r²SCAN+rVV10": -1.78, "rev-vdW-DF2": -1.21, "optB88-vdW": -1.44, "HSE06-D3(BJ)": -1.69}, {"member": "a disordered RuO₂ layer on Ru(0001), with 3.8 OH per nm² (a model of ruthenium's native oxide)", "r²SCAN+rVV10": -0.73, "rev-vdW-DF2": -0.5, "optB88-vdW": -0.68}, {"member": "amorphous Al₂O₃ with 7.2 OH per nm²", "r²SCAN+rVV10": -1.46, "rev-vdW-DF2": -1.0, "optB88-vdW": -1.27, "HSE06-D3(BJ)": -1.61, "ωB97M-V": -1.76}, {"member": "amorphous HfO₂ with 6.7 OH per nm²", "r²SCAN+rVV10": -2.2, "rev-vdW-DF2": -1.79, "optB88-vdW": -2.13, "HSE06-D3(BJ)": -2.45, "ωB97M-V": -2.52}, {"member": "amorphous MoO₃ with 4.1 OH per nm² (a model of molybdenum's native oxide)", "r²SCAN+rVV10": -1.15, "rev-vdW-DF2": -0.88, "optB88-vdW": -1.2, "HSE06-D3(BJ)": -0.92}, {"member": "amorphous SiO₂ with 4.1 OH per nm²", "r²SCAN+rVV10": -1.1, "rev-vdW-DF2": -0.74, "optB88-vdW": -1.0, "HSE06-D3(BJ)": -1.06, "ωB97M-V": -1.35}, {"member": "amorphous Ta₂O₅ with 4.7 OH per nm²", "r²SCAN+rVV10": -0.44, "rev-vdW-DF2": -0.39, "optB88-vdW": -0.59, "HSE06-D3(BJ)": -0.53, "ωB97M-V": -0.49}, {"member": "amorphous TiO₂ with 4.1 OH per nm²", "r²SCAN+rVV10": -1.28, "rev-vdW-DF2": -0.91, "optB88-vdW": -1.22, "HSE06-D3(BJ)": -1.46}, {"member": "amorphous WO₃ with 4.1 OH per nm² (a model of tungsten's native oxide)", "r²SCAN+rVV10": -1.33, "rev-vdW-DF2": -1.09, "optB88-vdW": -1.33, "HSE06-D3(BJ)": -1.39, "ωB97M-V": -1.48}, {"member": "bare C54-TiSi₂(001)", "note": "It binds more strongly beyond a barrier to its entry.", "r²SCAN+rVV10": -0.46, "rev-vdW-DF2": -0.32, "optB88-vdW": -0.49}, {"member": "bare Co(0001)", "r²SCAN+rVV10": -2.4, "rev-vdW-DF2": -2.03, "optB88-vdW": -2.1}, {"member": "bare Mo(110)", "note": "It binds more strongly beyond a barrier to its entry.", "r²SCAN+rVV10": -0.52, "rev-vdW-DF2": -0.45, "optB88-vdW": -0.64}, {"member": "bare Pt(111)", "r²SCAN+rVV10": -2.83, "rev-vdW-DF2": -2.33, "optB88-vdW": -2.49}, {"member": "bare Ru(0001)", "r²SCAN+rVV10": -0.86, "rev-vdW-DF2": -0.63, "optB88-vdW": -0.85}, {"member": "bare TiN(100)", "r²SCAN+rVV10": -3.01, "rev-vdW-DF2": -2.54, "optB88-vdW": -2.73}, {"member": "bare W(110)", "note": "It binds more strongly beyond a barrier to its entry.", "r²SCAN+rVV10": -0.44, "rev-vdW-DF2": -0.36, "optB88-vdW": -0.52}, {"member": "hydroxylated monoclinic ZrO₂(-111), with 4.5 bridging OH per nm²", "r²SCAN+rVV10": -0.37, "rev-vdW-DF2": -0.31, "optB88-vdW": -0.47, "HSE06-D3(BJ)": -0.48, "ωB97M-V": -0.41}, {"member": "methylated amorphous SiO₂ (a model of SiOCH), with 2.8 Si–CH₃ and 1.4 OH per nm²", "r²SCAN+rVV10": -0.48, "rev-vdW-DF2": -0.42, "optB88-vdW": -0.65, "HSE06-D3(BJ)": -0.68, "ωB97M-V": -0.54}, {"member": "wurtzite CoO(0001) with 5.7 bridging OH per nm² (a model of cobalt's native oxide)", "note": "On the cobalt oxide, rev-vdW-DF2 and optB88-vdW nearly close the slab's gap (to 0.1 and 0.2 eV, against 0.9 in r²SCAN+rVV10 and 2.6 in HSE06-D3(BJ)), so their values there deserve less trust. For two layers' loss by heat they put the products 0.4 to 1.1 eV (18 to 36%) below r²SCAN+rVV10's, where HSE06-D3(BJ) put them 0.3 eV above.", "r²SCAN+rVV10": -0.39, "rev-vdW-DF2": -0.33, "optB88-vdW": -0.49, "HSE06-D3(BJ)": -0.46}, {"member": "β-Si₃N₄(0001) with 6.0 OH and 6.0 NH per nm²", "r²SCAN+rVV10": -0.83, "rev-vdW-DF2": -0.68, "optB88-vdW": -0.87, "HSE06-D3(BJ)": -0.88, "ωB97M-V": -0.96}]}, {"quantity": "the energy of the fastest reaction's top on the full layer, from the reactants, in eV"}, {"quantity": "the whole precursor's adsorption energy on the layer with one molecule missing, in eV", "methods_and_checks": ["Plane-wave PAW DFT on slabs in the DFT code. Learned potentials proposed the structures, r²SCAN+rVV10 converged them, and any other method is a single point on those. Energies have no zero-point terms. Each member has the fastest of its searched reactions, by transition-state theory at 250 °C and 10 Pa, so the sort can change along the series. A product can fall back until its by-product leaves, or until a further step uses it up, which is assumed to take a second. An H atom that splits off an arriving molecule on a metal is assumed not to return. The layer is one packing in a small periodic cell, on an ideal slab, and a missing molecule repeats in every cell. A real layer has a range of gaps, and boundaries and dirt, and can spread aside to make room. A co-reactant can also change it, as by hydrolysing a silane's remaining ligands. So these numbers don't say whether a real film grows. No barrier in a layer has been checked against a measurement. Forty cases on layers were searched again, from another seed and with twice the effort. In r²SCAN+rVV10, 76 bound states moved by 0.06 eV on average (5% of the binding), and three were lower by 0.2 to 0.9 eV. 126 reactions' tops moved by 0.15 eV (13% of their mean distance from the gas's level): 12 were lower by 0.2 to 1.3 eV, and 14 higher by 0.2 to 1.0. So the fastest rate at 250 °C moved over a hundredfold on 17 of 75 faces. Both searches share their potentials and their rules for sites, and can miss the same path. These are calculated steps on ideal slabs, and no forecast of whether or where a film grows, even where the methods agree. A rule that we built on such steps called 22 of 50 published cases of selective deposition rightly (44%), where always saying “no selectivity” gets 25."], "members": [{"member": "Cu₂O(100) with 5.6 bridging OH per nm² (a model of copper's native oxide)", "r²SCAN+rVV10": -1.91, "rev-vdW-DF2": -1.43, "optB88-vdW": -1.66, "HSE06-D3(BJ)": -2.01}, {"member": "a disordered RuO₂ layer on Ru(0001), with 3.8 OH per nm² (a model of ruthenium's native oxide)", "r²SCAN+rVV10": -2.09, "rev-vdW-DF2": -1.74, "optB88-vdW": -1.97}, {"member": "amorphous Al₂O₃ with 7.2 OH per nm²", "r²SCAN+rVV10": -2.67, "rev-vdW-DF2": -2.25, "optB88-vdW": -2.5, "HSE06-D3(BJ)": -2.85, "ωB97M-V": -2.9}, {"member": "amorphous HfO₂ with 6.7 OH per nm²", "r²SCAN+rVV10": -2.15, "rev-vdW-DF2": -1.78, "optB88-vdW": -2.05, "HSE06-D3(BJ)": -2.46, "ωB97M-V": -2.23}, {"member": "amorphous MoO₃ with 4.1 OH per nm² (a model of molybdenum's native oxide)", "r²SCAN+rVV10": -1.18, "rev-vdW-DF2": -1.0, "optB88-vdW": -1.27, "HSE06-D3(BJ)": -1.17}, {"member": "amorphous SiO₂ with 4.1 OH per nm²", "r²SCAN+rVV10": -1.16, "rev-vdW-DF2": -0.82, "optB88-vdW": -1.07, "HSE06-D3(BJ)": -1.2, "ωB97M-V": -1.4}, {"member": "amorphous Ta₂O₅ with 4.7 OH per nm²", "note": "No sound bound state of the whole precursor was found."}, {"member": "amorphous TiO₂ with 4.1 OH per nm²", "r²SCAN+rVV10": -1.71, "rev-vdW-DF2": -1.52, "optB88-vdW": -1.81, "HSE06-D3(BJ)": -2.05}, {"member": "amorphous WO₃ with 4.1 OH per nm² (a model of tungsten's native oxide)", "r²SCAN+rVV10": -2.06, "rev-vdW-DF2": -1.73, "optB88-vdW": -2.02, "HSE06-D3(BJ)": -2.06}, {"member": "bare C54-TiSi₂(001)", "r²SCAN+rVV10": -3.9, "rev-vdW-DF2": -3.62, "optB88-vdW": -3.74}, {"member": "bare Mo(110)", "r²SCAN+rVV10": -2.98, "rev-vdW-DF2": -2.64, "optB88-vdW": -2.74}, {"member": "bare Pt(111)", "note": "The full layer's own pose binds less well without the missing molecule.", "r²SCAN+rVV10": -2.48, "rev-vdW-DF2": -1.98, "optB88-vdW": -2.08}, {"member": "bare Ru(0001)", "r²SCAN+rVV10": -3.17, "rev-vdW-DF2": -2.64, "optB88-vdW": -2.71}, {"member": "bare TiN(100)", "r²SCAN+rVV10": -3.75, "rev-vdW-DF2": -3.28, "optB88-vdW": -3.47}, {"member": "bare W(110)", "r²SCAN+rVV10": -2.94, "rev-vdW-DF2": -2.58, "optB88-vdW": -2.58}, {"member": "hydroxylated monoclinic ZrO₂(-111), with 4.5 bridging OH per nm²", "r²SCAN+rVV10": -3.29, "rev-vdW-DF2": -2.75, "optB88-vdW": -3.03, "HSE06-D3(BJ)": -3.61, "ωB97M-V": -3.58}, {"member": "wurtzite CoO(0001) with 5.7 bridging OH per nm² (a model of cobalt's native oxide)", "note": "On the cobalt oxide, rev-vdW-DF2 and optB88-vdW nearly close the slab's gap (to 0.1 and 0.2 eV, against 0.9 in r²SCAN+rVV10 and 2.6 in HSE06-D3(BJ)), so their values there deserve less trust. For two layers' loss by heat they put the products 0.4 to 1.1 eV (18 to 36%) below r²SCAN+rVV10's, where HSE06-D3(BJ) put them 0.3 eV above.", "r²SCAN+rVV10": -3.26, "rev-vdW-DF2": -2.93, "optB88-vdW": -3.19, "HSE06-D3(BJ)": -3.54}, {"member": "β-Si₃N₄(0001) with 6.0 OH and 6.0 NH per nm²", "r²SCAN+rVV10": -1.76, "rev-vdW-DF2": -1.55, "optB88-vdW": -1.86, "HSE06-D3(BJ)": -1.93, "ωB97M-V": -1.89}]}, {"quantity": "the energy of the fastest reaction's top on the layer with one molecule missing, from the reactants, in eV"}]}